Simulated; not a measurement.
{"formula": "ZrCu7In5", "space_group": "Imm2", "property": "plasma frequency and Fermi velocity", "method": {"name": "r²SCAN", "program": "The DFT code and BoltzTraP2 26.3.1", "known_error": "In our tests on 28 metals, its plasma frequencies missed the measured ones by 13% in the median and were mostly too high, most of all in the magnets Fe and FeSn, at 1.7 and 2.6 times the measured."}, "notes": ["BoltzTraP2 interpolated the bands from 1220 irreducible k-points. The sums over the Fermi surface are at 300 K, without spin–orbit coupling. The plasma frequency is Drude's, unscreened. All electrons are taken to have one mean free path λ, which isn't calculated. Correlations that make electrons heavier are left out."], "structure": {"cell": {"a": 5.204, "b": 8.947, "c": 9.016}, "sites": [["Zr", "2a", 0, 0, 0], ["Cu", "2b", 0, 0.5, 0.3321], ["Cu", "4d", 0, 0.272, 0.5057], ["Cu", "8e", 0.2501, 0.2422, 0.7665], ["In", "2a", 0, 0, 0.3473], ["In", "2a", 0, 0, 0.6718], ["In", "2b", 0, 0.5, 0.6833], ["In", "4d", 0, 0.3358, 0.0172]], "relaxed_in": "r²SCAN", "starting_structure": "a guess, made by putting other elements into another crystal's structure, and relaxing or resizing it with learned potentials"}, "values": {"plasma_frequency_eV": 4.41, "rms_fermi_velocity_1e5_m_per_s": 6.34, "resistivity_times_mean_free_path_1e-16_ohm_m2": 17.0, "lowest_plasma_frequency_eV": 3.97, "highest_plasma_frequency_eV": 5.04, "resistivity_times_mean_free_path_along_best_axis_1e-16_ohm_m2": 13.4, "resistivity_times_mean_free_path_along_worst_axis_1e-16_ohm_m2": 20.4}, "ground_state": {"method": "r²SCAN", "program": "dft", "energy_above_hull_meV_per_atom": 22, "magnetic_order": "none"}, "notes_on_the_results": {"notes": ["The plasma frequency is 5.04 eV along a, 4.15 along c and 3.97 along b, with a root mean square of 4.41. On their own k-mesh, these sums have 0.30 states per eV and atom at the Fermi level.", "The resistivity times λ is 13.4 × 10⁻¹⁶ Ω m² along a, 19.1 along c and 20.4 along b, with a harmonic mean of 17.0."]}, "run_times": {"this_property": ["r²SCAN single point with band energies, 8 runs (13 atoms, 256 k-points): from 13 s (bands at 71 k-points) to 59 s (bands at 610 k-points) on 16 vCPUs (AMD EPYC), summing to 5.3 min.", "BoltzTraP2, band interpolation and Boltzmann transport, 4 runs (13 atoms, 6 bands): from 5 s (71 irreducible k-points) to 9 s (1,220 irreducible k-points) on 4 vCPUs (AMD EPYC), summing to 26 s.", "Together these used 86 vCPU-minutes."]}}